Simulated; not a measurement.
{"material": "C2/m In₂Ge₂O₇(010) on R-3m Sb₂Te₃(0001)", "family": "junctions of semiconductors and insulators", "design": {"substrate": "Sb2Te3", "film": "In2Ge2O7", "fit": 1}, "method": "One abrupt interface between two stoichiometric slabs in vacuum, at 0 K, with the film strained to the substrate. Indices are on the axes of each space group's standard setting. Each crystal was relaxed beforehand in r²SCAN+rVV10 in VASP. The learned potential PET-MAD ranked its faces and endings, and with D3 chose the arrangement, and but for magnetic metals and some other magnets set the film's thinning and inner displacements and each slab's far face, which DFT holds as they are. r²SCAN+rVV10 in our DFT code (PAW, 480 eV, dipole correction) relaxed up to 6 Å on each side of the interface, and the same atoms of each slab alone, for up to three pairs of endings. The values are those of the pair with the highest work of separation less the cost of its two cuts, which is the potential's less what the bare slabs gain in DFT. Band edges are those of the unstrained bulk crystals in HSE06, plus any spin–orbit shift, lined up by the atoms' potentials in each slab's middle, and followed to the interface along any field there. The spin–orbit shifts of Sb₂Te₃ are HSE06's own, on that build. They're how far the whole zone's edges move, against the mean potential, when the coupling is turned on. The spin–orbit shifts of In₂Ge₂O₇ are from r²SCAN in VASP.", "check_against_measurements": {"summary": "The valence offsets were compared with published measurements on 103 pairs, whatever face was measured, and the conduction offsets on 40, many of them derived from measured gaps. They were 0.91 and 0.93 eV off (root mean square). Half of the valence offsets were within 0.38 eV, but 19 missed by over 1 eV, and the worst by 3.9 eV. Sorted afterwards, those with a face that is said to be made neutral by a partly filled plane, or with a warning of a field, did no better than predicting no change, and those with a gap of over 6 eV were about 1.2 eV off. The work and the dipole are unchecked. About a fifth of the library was added after this comparison: most of its magnets, ordered alloys and semimetals, every crystal of over 24 atoms, and those with Pr, Nd or a noble gas.", "properties": {"valence offset": {"bar": "missed, with a mean error in a change of 0.92 eV, against a bar of 0.35 and 1.76 for predicting no change", "least_change_taken_as_resolved": "0.95 eV"}, "conduction offset": {"bar": "missed, with a mean error in a change of 0.70 eV, against a bar of 0.35 and 1.42 for predicting no change", "least_change_taken_as_resolved": "0.95 eV"}}}, "known_limit": "Our DFT code often warns that a k-mesh, which is shifted off Γ, lacks the crystal's symmetry. For 107 bulk crystals with that warning, the HSE06 gaps were within 0.1 eV of VASP's. Its effect on the slabs is untested.", "warnings": ["Nothing tests how far the two crystals would react in time, or whether this interface could be grown. Other faces, endings or oxygen contents can give very different values."], "caution": "Some of these results are doubtful; see the notes after them.", "substrate": {"formula": "Sb2Te3", "space_group": "R-3m", "lattice_lengths_A": [4.282, 4.282, 31.137], "face": "(0001)", "cells_in_the_ending": 1, "outer_planes_before_relaxing": "Te, Sb at 1.7 Å", "on_the_relaxed_bare_face": "each element's outermost atom lies at a depth of 0.0 Å for Te and 1.7 Å for Sb", "hse06_gap_eV": null, "r2scan_rvv10_gap_without_spin_orbit_coupling_eV": 0.32, "spin_orbit_coupling_included": true, "bare_ionisation_energy_eV": null, "bare_electron_affinity_eV": null}, "film": {"formula": "In2Ge2O7", "space_group": "C2/m", "lattice_lengths_A": [6.693, 8.808, 4.938], "face": "(010)", "cells_in_the_ending": 1, "outer_planes_before_relaxing": "InO₂, Ge₂O₃ at 1.7 Å", "on_the_relaxed_bare_face": "each element's outermost atom lies at a depth of 0.0 Å for O, 0.2 Å for In and 1.5 Å for Ge", "note": "The lattice lengths are the unstrained crystal's, and the bare levels the strained film's.", "hse06_gap_eV": 3.87, "r2scan_rvv10_gap_without_spin_orbit_coupling_eV": 2.72, "spin_orbit_coupling_included": true, "bare_ionisation_energy_eV": 8.27, "bare_electron_affinity_eV": 4.39}, "fit": "3 cells of In₂Ge₂O₇(010) on 6 of Sb₂Te₃(0001), with [101] along [10-10], in 95.3 Å² and 255 atoms; the film is strained by +0.9% and −2.6% in the plane and +1.1% along its normal", "values": {"valence_offset_eV": null, "conduction_offset_eV": null, "work_of_separation_J_per_m2": 0.48, "shortest_distance_across_A": 2.91, "interface_dipole_eV": 0.86, "alignment": null}, "standard_errors": {}, "definitions": {"valence_offset_eV": "The film's valence edge less the substrate's.", "conduction_offset_eV": "The film's conduction edge less the substrate's.", "work_of_separation_J_per_m2": "The energy to part the interface into two relaxed slabs, with the film still strained.", "shortest_distance_across_A": "The shortest distance between an atom of the substrate and one of the film.", "interface_dipole_eV": "How far joining raises the film's levels against the substrate's, from where a common vacuum level puts them."}, "search": ["the learned potential PET-MAD, with D3's dispersion, relaxed 32 placings, and has a work of separation of 0.43 J/m² for this one", "Sb₂Te₃ ends, before relaxing and in one cell of its face, in Te, Sb at 1.7 Å", "In₂Ge₂O₇ ends, before relaxing and in one cell of its face, in InO₂, Ge₂O₃ at 1.7 Å"], "other_endings": [], "bonding": "shortest distance across 2.91 Å (O–Te, the film's atom first); contacts within 1.17 times their covalent radii and 0.7 Å of both atoms' shortest: In–Te 3.1 per nm² at 2.93–3.15 Å", "structure": {"cell_A": [[0.0, 7.417, 0.0], [-12.846, 0.0, 0.0], [0.0, 0.0, 64.8]], "symbols": "Te Sb Te Sb Te Te Sb Te Sb Te Te Sb Te Sb Te Te Sb Te Sb Te Te Sb Te Sb Te Te Sb Te Sb Te Te Sb Te Sb Te Te Sb Te Sb Te Te Sb Te Sb Te Te Sb Te Sb Te Te Sb Te Sb Te Te Sb Te Sb Te Te Sb Te Sb Te Te Sb Te Sb Te Te Sb Te Sb Te Te Sb Te Sb Te Te Sb Te Sb Te Te Sb Te Sb Te In O O Ge Ge O O O O O In In O O Ge Ge O O O O O In In O O Ge Ge O O O O O In In O O Ge Ge O O O O O In In O O Ge Ge O O O O O In In O O Ge Ge O O O O O In In O O Ge Ge O O O O O In In O O Ge Ge O O O O O In In O O Ge Ge O O O O O In In O O Ge Ge O O O O O In In O O Ge Ge O O O O O In In O O Ge Ge O O O O O In In O O Ge Ge O O O O O In In O O Ge Ge O O O O O In In O O Ge Ge O O O O O In", "substrate_atoms": 90, "positions_from_the_learned_potential_A": [[-8.56, 0.0, 6.58], [-6.42, 1.24, 8.28], [-8.56, 2.47, 10.25], [-6.42, 3.71, 12.22], [-6.42, 1.24, 13.92], [-8.56, 2.47, 16.95], [-8.56, 0.0, 18.65], [-6.42, 1.24, 20.62], [-8.56, 2.47, 22.59], [-6.42, 3.71, 24.3], [-6.42, 1.24, 27.32], [-8.56, 2.47, 29.03], [-8.51, 0.0, 30.94], [-6.46, 1.36, 33.03], [-8.49, 2.55, 34.74], [-10.7, 3.71, 6.58], [-8.56, 4.95, 8.28], [-10.7, 6.18, 10.25], [-8.56, 7.42, 12.22], [-8.56, 4.94, 13.92], [-10.71, 6.18, 16.95], [-10.71, 3.71, 18.65], [-8.56, 4.94, 20.62], [-10.71, 6.18, 22.59], [-8.56, 7.42, 24.3], [-8.56, 4.94, 27.32], [-10.71, 6.18, 29.03], [-10.73, 3.72, 30.99], [-8.54, 4.97, 33.06], [-10.7, 6.21, 34.73], [-4.28, 0.0, 6.58], [-2.14, 1.24, 8.28], [-4.28, 2.47, 10.25], [-2.14, 3.71, 12.22], [-2.14, 1.24, 13.92], [-4.28, 2.47, 16.95], [-4.28, 0.0, 18.65], [-2.14, 1.24, 20.62], [-4.28, 2.47, 22.59], [-2.14, 3.71, 24.3], [-2.14, 1.24, 27.32], [-4.28, 2.47, 29.03], [-4.29, 7.41, 31.0], [-2.35, 1.21, 32.94], [-4.28, 2.47, 34.76], [-6.42, 3.71, 6.58], [-4.28, 4.95, 8.28], [-6.42, 6.18, 10.25], [-4.28, 7.42, 12.22], [-4.28, 4.94, 13.92], [-6.42, 6.18, 16.95], [-6.42, 3.71, 18.65], [-4.28, 4.94, 20.62], [-6.42, 6.18, 22.59], [-4.28, 7.42, 24.3], [-4.28, 4.94, 27.32], [-6.42, 6.18, 29.03], [-6.48, 3.68, 30.97], [-4.34, 4.88, 33.01], [-6.49, 6.21, 34.71], [-12.84, 0.0, 6.58], [-10.7, 1.24, 8.28], [-12.84, 2.47, 10.25], [-10.71, 3.71, 12.22], [-10.71, 1.24, 13.92], [-12.85, 2.47, 16.95], [-12.85, 0.0, 18.65], [-10.71, 1.24, 20.62], [-0.0, 2.47, 22.59], [-10.71, 3.71, 24.3], [-10.71, 1.24, 27.32], [-12.85, 2.47, 29.03], [-12.8, 0.01, 31.03], [-10.7, 1.15, 32.96], [-12.75, 2.42, 34.53], [-2.14, 3.71, 6.58], [-12.84, 4.95, 8.28], [-2.14, 6.18, 10.25], [-0.0, 7.42, 12.22], [-0.0, 4.94, 13.92], [-2.14, 6.18, 16.95], [-2.14, 3.71, 18.65], [-0.0, 4.94, 20.62], [-2.14, 6.18, 22.59], [-0.0, 7.42, 24.3], [-12.85, 4.94, 27.32], [-2.14, 6.18, 29.03], [-2.17, 3.72, 31.02], [-12.66, 4.95, 32.91], [-2.26, 6.13, 34.56], [-7.42, 4.57, 58.0], [-5.06, 0.13, 58.2], [-5.5, 4.06, 58.22], [-4.58, 4.22, 56.71], [-5.99, 7.39, 56.71], [-7.46, 0.8, 57.11], [-3.83, 5.79, 56.43], [-6.65, 5.77, 56.42], [-5.36, 3.72, 55.22], [-5.18, 0.47, 55.23], [-7.41, 4.56, 54.82], [-9.55, 7.04, 53.87], [-2.99, 5.34, 53.58], [-7.56, 6.25, 53.59], [-6.71, 6.75, 52.13], [-3.84, 4.84, 52.13], [-5.28, 5.78, 52.14], [-6.07, 0.98, 52.13], [-4.45, 3.19, 52.13], [-7.53, 6.27, 50.65], [-3.02, 5.32, 50.65], [-9.55, 7.03, 50.41], [-7.41, 4.56, 49.4], [-5.16, 0.37, 49.16], [-5.39, 3.8, 49.16], [-4.57, 4.28, 47.68], [-5.98, 7.31, 47.68], [-7.43, 0.84, 47.69], [-3.93, 5.92, 47.68], [-6.6, 5.66, 47.68], [-5.39, 3.8, 46.2], [-5.16, 0.37, 46.2], [-7.41, 4.56, 45.96], [-9.55, 7.03, 44.95], [-3.01, 5.32, 44.71], [-7.53, 6.27, 44.71], [-6.71, 6.75, 43.23], [-3.84, 4.84, 43.23], [-5.28, 5.78, 43.24], [-6.07, 0.98, 43.23], [-4.45, 3.19, 43.23], [-7.54, 6.27, 41.76], [-3.0, 5.33, 41.77], [-9.55, 7.04, 41.5], [-7.42, 4.56, 40.53], [-5.19, 0.45, 40.11], [-5.42, 3.78, 40.23], [-4.61, 4.2, 38.72], [-5.99, 7.39, 38.62], [-3.38, 2.99, 38.59], [-3.72, 5.71, 38.89], [-6.61, 5.74, 38.85], [-5.44, 3.96, 37.17], [-5.01, 0.14, 37.16], [-7.39, 4.54, 37.26], [-11.7, 2.1, 58.0], [-9.34, 5.08, 58.2], [-9.78, 1.59, 58.22], [-8.86, 1.75, 56.71], [-10.27, 4.92, 56.71], [-11.74, 5.75, 57.11], [-8.11, 3.32, 56.43], [-10.93, 3.3, 56.42], [-9.65, 1.24, 55.22], [-9.46, 5.42, 55.23], [-11.69, 2.09, 54.82], [-0.99, 4.56, 53.87], [-7.27, 2.87, 53.58], [-11.84, 3.78, 53.59], [-10.99, 4.28, 52.13], [-8.12, 2.37, 52.13], [-9.57, 3.31, 52.14], [-10.35, 5.92, 52.13], [-8.74, 0.72, 52.13], [-11.81, 3.8, 50.65], [-7.3, 2.85, 50.65], [-0.99, 4.56, 50.41], [-11.7, 2.09, 49.4], [-9.44, 5.32, 49.16], [-9.67, 1.33, 49.16], [-8.85, 1.81, 47.68], [-10.26, 4.84, 47.68], [-11.71, 5.78, 47.69], [-8.21, 3.45, 47.68], [-10.88, 3.19, 47.68], [-9.67, 1.33, 46.2], [-9.44, 5.32, 46.2], [-11.69, 2.09, 45.96], [-0.99, 4.56, 44.95], [-7.3, 2.85, 44.71], [-11.81, 3.8, 44.71], [-10.99, 4.28, 43.23], [-8.12, 2.37, 43.23], [-9.57, 3.31, 43.24], [-10.35, 5.92, 43.23], [-8.74, 0.72, 43.23], [-11.81, 3.81, 41.76], [-7.3, 2.84, 41.76], [-0.99, 4.56, 41.52], [-11.68, 2.11, 40.55], [-9.41, 5.39, 40.16], [-9.64, 1.26, 40.14], [-8.86, 1.73, 38.63], [-10.24, 4.94, 38.67], [-7.46, 0.78, 38.18], [-8.13, 3.32, 38.86], [-11.05, 3.39, 38.91], [-9.85, 1.58, 37.17], [-9.35, 5.09, 37.15], [-11.8, 2.2, 37.33], [-3.14, 7.05, 58.0], [-0.78, 2.6, 58.2], [-1.21, 6.54, 58.22], [-0.29, 6.69, 56.71], [-1.71, 2.44, 56.71], [-3.17, 3.27, 57.11], [-12.39, 0.85, 56.43], [-2.37, 0.83, 56.42], [-1.08, 6.19, 55.22], [-0.89, 2.95, 55.23], [-3.13, 7.03, 54.82], [-5.27, 2.09, 53.87], [-11.55, 0.4, 53.58], [-3.27, 1.31, 53.59], [-2.43, 1.81, 52.13], [-12.4, 7.31, 52.13], [-1.0, 0.84, 52.14], [-1.79, 3.45, 52.13], [-0.17, 5.66, 52.13], [-3.25, 1.33, 50.65], [-11.58, 0.37, 50.65], [-5.27, 2.09, 50.41], [-3.13, 7.03, 49.4], [-0.87, 2.85, 49.16], [-1.11, 6.27, 49.16], [-0.29, 6.75, 47.68], [-1.7, 2.37, 47.68], [-3.14, 3.31, 47.69], [-12.49, 0.98, 47.68], [-2.31, 0.72, 47.68], [-1.11, 6.27, 46.2], [-0.88, 2.85, 46.2], [-3.13, 7.03, 45.96], [-5.27, 2.09, 44.95], [-11.58, 0.37, 44.71], [-3.25, 1.33, 44.71], [-2.43, 1.81, 43.23], [-12.4, 7.31, 43.23], [-1.0, 0.84, 43.24], [-1.79, 3.45, 43.23], [-0.17, 5.66, 43.23], [-3.29, 1.29, 41.78], [-11.55, 0.4, 41.78], [-5.28, 2.08, 41.5], [-3.13, 7.01, 40.54], [-0.96, 2.88, 40.27], [-1.01, 6.19, 40.2], [-0.23, 6.75, 38.73], [-1.77, 2.4, 38.79], [-11.53, 6.03, 38.37], [-12.46, 0.98, 38.92], [-2.3, 0.7, 38.93], [-1.06, 6.5, 37.2], [-0.94, 2.79, 37.31], [-3.06, 6.95, 37.32]], "relaxed_positions_A": [[-8.56, 0.0, 6.58], [-6.42, 1.24, 8.28], [-8.56, 2.47, 10.25], [-6.42, 3.71, 12.22], [-6.42, 1.24, 13.92], [-8.56, 2.47, 16.95], [-8.56, 0.0, 18.65], [-6.42, 1.24, 20.62], [-8.56, 2.47, 22.59], [-6.42, 3.71, 24.3], [-6.42, 1.24, 27.32], [-8.56, 2.47, 29.03], [-8.51, -0.01, 30.95], [-6.47, 1.37, 33.06], [-8.49, 2.54, 34.8], [-10.7, 3.71, 6.58], [-8.56, 4.95, 8.28], [-10.7, 6.18, 10.25], [-8.56, 7.42, 12.22], [-8.56, 4.94, 13.92], [-10.71, 6.18, 16.95], [-10.71, 3.71, 18.65], [-8.56, 4.94, 20.62], [-10.71, 6.18, 22.59], [-8.56, 7.42, 24.3], [-8.56, 4.94, 27.32], [-10.71, 6.18, 29.03], [-10.72, 3.71, 31.01], [-8.52, 4.96, 33.11], [-10.7, 6.18, 34.77], [-4.28, 0.0, 6.58], [-2.14, 1.24, 8.28], [-4.28, 2.47, 10.25], [-2.14, 3.71, 12.22], [-2.14, 1.24, 13.92], [-4.28, 2.47, 16.95], [-4.28, 0.0, 18.65], [-2.14, 1.24, 20.62], [-4.28, 2.47, 22.59], [-2.14, 3.71, 24.3], [-2.14, 1.24, 27.32], [-4.28, 2.47, 29.03], [-4.29, 7.41, 31.02], [-2.37, 1.21, 32.95], [-4.29, 2.47, 34.79], [-6.42, 3.71, 6.58], [-4.28, 4.95, 8.28], [-6.42, 6.18, 10.25], [-4.28, 7.42, 12.22], [-4.28, 4.94, 13.92], [-6.42, 6.18, 16.95], [-6.42, 3.71, 18.65], [-4.28, 4.94, 20.62], [-6.42, 6.18, 22.59], [-4.28, 7.42, 24.3], [-4.28, 4.94, 27.32], [-6.42, 6.18, 29.03], [-6.47, 3.68, 31.0], [-4.34, 4.89, 33.04], [-6.48, 6.21, 34.76], [-12.84, 0.0, 6.58], [-10.7, 1.24, 8.28], [-12.84, 2.47, 10.25], [-10.71, 3.71, 12.22], [-10.71, 1.24, 13.92], [-12.85, 2.47, 16.95], [-12.85, 0.0, 18.65], [-10.71, 1.24, 20.62], [0.0, 2.47, 22.59], [-10.71, 3.71, 24.3], [-10.71, 1.24, 27.32], [-12.85, 2.47, 29.03], [-12.8, 0.01, 31.05], [-10.72, 1.13, 32.98], [-12.76, 2.41, 34.55], [-2.14, 3.71, 6.58], [-12.84, 4.95, 8.28], [-2.14, 6.18, 10.25], [0.0, 7.42, 12.22], [0.0, 4.94, 13.92], [-2.14, 6.18, 16.95], [-2.14, 3.71, 18.65], [0.0, 4.94, 20.62], [-2.14, 6.18, 22.59], [0.0, 7.42, 24.3], [-12.85, 4.94, 27.32], [-2.14, 6.18, 29.03], [-2.17, 3.72, 31.01], [-12.64, 4.96, 32.91], [-2.24, 6.13, 34.57], [-7.42, 4.57, 57.99], [-5.06, 0.13, 58.19], [-5.49, 4.06, 58.21], [-4.57, 4.21, 56.71], [-5.99, 7.38, 56.7], [-7.45, 0.8, 57.11], [-3.82, 5.79, 56.43], [-6.65, 5.77, 56.42], [-5.36, 3.71, 55.21], [-5.17, 0.47, 55.22], [-7.41, 4.55, 54.82], [-9.55, 7.03, 53.86], [-2.99, 5.34, 53.57], [-7.55, 6.25, 53.58], [-6.71, 6.75, 52.13], [-3.84, 4.84, 52.13], [-5.28, 5.78, 52.13], [-6.07, 0.97, 52.13], [-4.45, 3.19, 52.13], [-7.53, 6.27, 50.65], [-3.02, 5.31, 50.64], [-9.55, 7.03, 50.41], [-7.41, 4.56, 49.39], [-5.15, 0.37, 49.15], [-5.39, 3.8, 49.16], [-4.57, 4.28, 47.68], [-5.98, 7.31, 47.67], [-7.42, 0.83, 47.68], [-3.93, 5.92, 47.68], [-6.59, 5.66, 47.68], [-5.39, 3.8, 46.2], [-5.16, 0.37, 46.19], [-7.41, 4.56, 45.96], [-9.55, 7.03, 44.94], [-3.01, 5.31, 44.7], [-7.53, 6.27, 44.71], [-6.71, 6.75, 43.23], [-3.84, 4.84, 43.22], [-5.28, 5.78, 43.23], [-6.07, 0.97, 43.22], [-4.45, 3.19, 43.23], [-7.54, 6.27, 41.76], [-2.99, 5.33, 41.77], [-9.55, 7.03, 41.5], [-7.42, 4.56, 40.52], [-5.2, 0.44, 40.11], [-5.42, 3.8, 40.25], [-4.6, 4.19, 38.73], [-5.99, 7.38, 38.61], [-3.4, 2.96, 38.69], [-3.72, 5.71, 38.88], [-6.63, 5.74, 38.84], [-5.42, 3.94, 37.19], [-5.01, 0.12, 37.16], [-7.39, 4.52, 37.25], [-11.7, 2.1, 57.99], [-9.34, 5.07, 58.19], [-9.78, 1.59, 58.21], [-8.86, 1.74, 56.71], [-10.27, 4.91, 56.7], [-11.74, 5.74, 57.11], [-8.11, 3.32, 56.43], [-10.93, 3.3, 56.42], [-9.64, 1.24, 55.21], [-9.46, 5.41, 55.22], [-11.69, 2.08, 54.82], [-0.99, 4.56, 53.86], [-7.27, 2.86, 53.57], [-11.84, 3.78, 53.58], [-10.99, 4.28, 52.13], [-8.12, 2.37, 52.13], [-9.56, 3.3, 52.13], [-10.35, 5.92, 52.13], [-8.73, 0.72, 52.13], [-11.81, 3.8, 50.65], [-7.3, 2.84, 50.64], [-0.99, 4.56, 50.41], [-11.69, 2.08, 49.39], [-9.44, 5.31, 49.15], [-9.67, 1.33, 49.16], [-8.85, 1.8, 47.68], [-10.26, 4.84, 47.67], [-11.71, 5.78, 47.68], [-8.21, 3.44, 47.68], [-10.88, 3.19, 47.68], [-9.67, 1.32, 46.2], [-9.44, 5.31, 46.19], [-11.69, 2.08, 45.96], [-0.99, 4.56, 44.94], [-7.29, 2.84, 44.7], [-11.81, 3.8, 44.71], [-10.99, 4.28, 43.23], [-8.12, 2.37, 43.22], [-9.56, 3.3, 43.23], [-10.35, 5.92, 43.22], [-8.73, 0.72, 43.23], [-11.81, 3.8, 41.76], [-7.3, 2.84, 41.75], [-0.98, 4.56, 41.51], [-11.68, 2.1, 40.54], [-9.42, 5.38, 40.17], [-9.63, 1.25, 40.13], [-8.86, 1.72, 38.62], [-10.23, 4.93, 38.67], [-7.46, 0.79, 38.16], [-8.13, 3.32, 38.86], [-11.07, 3.4, 38.9], [-9.86, 1.58, 37.18], [-9.35, 5.06, 37.15], [-11.81, 2.21, 37.32], [-3.13, 7.04, 57.99], [-0.78, 2.6, 58.19], [-1.21, 6.53, 58.21], [-0.29, 6.69, 56.71], [-1.71, 2.44, 56.7], [-3.17, 3.27, 57.11], [-12.39, 0.84, 56.43], [-2.37, 0.83, 56.42], [-1.08, 6.18, 55.21], [-0.89, 2.94, 55.22], [-3.13, 7.03, 54.82], [-5.27, 2.09, 53.86], [-11.55, 0.39, 53.57], [-3.27, 1.31, 53.58], [-2.43, 1.8, 52.13], [-12.4, 7.31, 52.13], [-1.0, 0.83, 52.13], [-1.79, 3.44, 52.13], [-0.17, 5.66, 52.13], [-3.24, 1.32, 50.65], [-11.58, 0.37, 50.64], [-5.27, 2.08, 50.41], [-3.13, 7.03, 49.39], [-0.87, 2.84, 49.15], [-1.11, 6.27, 49.16], [-0.29, 6.75, 47.68], [-1.7, 2.37, 47.67], [-3.14, 3.3, 47.68], [-12.49, 0.97, 47.68], [-2.31, 0.72, 47.68], [-1.1, 6.27, 46.2], [-0.87, 2.84, 46.19], [-3.13, 7.03, 45.96], [-5.27, 2.08, 44.94], [-11.58, 0.37, 44.7], [-3.25, 1.33, 44.71], [-2.43, 1.8, 43.23], [-12.4, 7.31, 43.22], [-1.0, 0.83, 43.23], [-1.79, 3.44, 43.22], [-0.17, 5.66, 43.23], [-3.29, 1.28, 41.78], [-11.54, 0.4, 41.77], [-5.27, 2.08, 41.48], [-3.13, 7.0, 40.53], [-0.96, 2.85, 40.29], [-0.99, 6.19, 40.21], [-0.22, 6.75, 38.73], [-1.78, 2.38, 38.81], [-11.49, 6.07, 38.4], [-12.47, 0.99, 38.91], [-2.3, 0.68, 38.92], [-1.05, 6.47, 37.21], [-0.96, 2.79, 37.33], [-3.05, 6.94, 37.3]], "largest_force_eV_per_A": 0.049}, "notes_on_the_results": {"warnings": ["Over the whole zone, and with spin–orbit coupling, HSE06 leaves Sb₂Te₃ next to no gap, so it has no band edges to line up."], "why_null": "Values of hse06_gap_eV, bare_ionisation_energy_eV, bare_electron_affinity_eV, valence_offset_eV, conduction_offset_eV and alignment that aren't known to be sound are left out."}, "run_times": ["structure search with the learned potential PET-MAD and D3 (255 atoms): 622 s on 16 vCPUs (Intel Xeon).", "r²SCAN+rVV10 potentials and edges of a bulk crystal in our DFT code, 2 runs (5 to 11 atoms): 5 to 6 s each on 16 vCPUs (AMD EPYC).", "HSE06 band edges of a bulk crystal in our DFT code, 2 runs (5 to 11 atoms): 10 to 14 s each on 16 vCPUs (AMD EPYC, Intel Xeon).", "r²SCAN+rVV10 relaxation of a slab in our DFT code, 3 runs (90 to 255 atoms): 109 to 1,083 s each on 16 vCPUs (AMD EPYC).", "r²SCAN+rVV10 single point of a slab in our DFT code (255 atoms): 628 s on 60 vCPUs (Intel Xeon).", "r²SCAN+rVV10 single point of a slab in our DFT code, 2 runs (90 to 165 atoms): 137 to 257 s each on 16 vCPUs (AMD EPYC, Intel Xeon).", "HSE06 band edges of Sb₂Te₃, at listed points and over the zone, in our DFT code (5 atoms): 10 s on 16 vCPUs (AMD EPYC).", "HSE06 band edges of Sb₂Te₃ over the zone, without and with spin–orbit coupling, each started from r²SCAN, in our DFT code (5 atoms): 398 s on 16 vCPUs (Intel Xeon).", "HSE06 band edges of In₂Ge₂O₇, at listed points and over the zone, in our DFT code (11 atoms): 20 s on 16 vCPUs (Intel Xeon)."]}